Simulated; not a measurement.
{"material": "I222 Ag₂BaSnS₄(010) on P6₃/m LaBr₃(10-10)", "family": "junctions of semiconductors and insulators", "design": {"substrate": "LaBr3", "film": "Ag2BaSnS4", "fit": 1}, "method": "One abrupt interface between two stoichiometric slabs in vacuum, at 0 K, with the film strained to the substrate. Indices are on the axes of each space group's standard setting. Each crystal was relaxed beforehand in r²SCAN+rVV10 in VASP. The learned potential PET-MAD ranked its faces and endings, and with D3 chose the arrangement, and but for magnetic metals and some other magnets set the film's thinning and inner displacements and each slab's far face, which DFT holds as they are. r²SCAN+rVV10 in our DFT code (PAW, 480 eV, dipole correction) relaxed up to 6 Å on each side of the interface, and the same atoms of each slab alone, for up to three pairs of endings. The values are those of the pair with the highest work of separation less the cost of its two cuts, which is the potential's less what the bare slabs gain in DFT. Band edges are those of the unstrained bulk crystals in HSE06, plus any spin–orbit shift from r²SCAN in VASP, lined up by the atoms' potentials in each slab's middle, and followed to the interface along any field there.", "check_against_measurements": {"summary": "The valence offsets were compared with published measurements on 103 pairs, whatever face was measured, and the conduction offsets on 40, many of them derived from measured gaps. They were 0.91 and 0.93 eV off (root mean square). Half of the valence offsets were within 0.38 eV, but 19 missed by over 1 eV, and the worst by 3.9 eV. Sorted afterwards, those with a face that is said to be made neutral by a partly filled plane, or with a warning of a field, did no better than predicting no change, and those with a gap of over 6 eV were about 1.2 eV off. The work and the dipole are unchecked. About a fifth of the library was added after this comparison: most of its magnets, ordered alloys and semimetals, every crystal of over 24 atoms, and those with Pr, Nd or a noble gas.", "properties": {"valence offset": {"bar": "missed, with a mean error in a change of 0.92 eV, against a bar of 0.35 and 1.76 for predicting no change", "least_change_taken_as_resolved": "0.95 eV"}, "conduction offset": {"bar": "missed, with a mean error in a change of 0.70 eV, against a bar of 0.35 and 1.42 for predicting no change", "least_change_taken_as_resolved": "0.95 eV"}}}, "warnings": ["Nothing tests how far the two crystals would react in time, or whether this interface could be grown. Other faces, endings or oxygen contents can give very different values."], "substrate": {"formula": "LaBr3", "space_group": "P6_3/m", "lattice_lengths_A": [7.973, 7.973, 4.515], "face": "(10-10)", "cells_in_the_ending": 1, "outer_planes_before_relaxing": "Br, LaBr at 1.6 Å, Br at 2.1 Å", "on_the_relaxed_bare_face": "each element's outermost atom lies at a depth of 0.0 Å for Br and 1.8 Å for La", "hse06_gap_eV": 4.4, "r2scan_rvv10_gap_without_spin_orbit_coupling_eV": 3.61, "spin_orbit_coupling_included": true, "bare_ionisation_energy_eV": 7.68, "bare_electron_affinity_eV": 3.27}, "film": {"formula": "Ag2BaSnS4", "space_group": "I222", "lattice_lengths_A": [6.845, 7.15, 8.089], "face": "(010)", "cells_in_the_ending": 1, "outer_planes_before_relaxing": "S₂, Ag₂BaSn at 1.4 Å, S₂ at 2.8 Å", "on_the_relaxed_bare_face": "each element's outermost atom lies at a depth of 0.0 Å for S, 1.3 Å for Sn, 1.4 Å for Ag and 1.6 Å for Ba", "note": "The lattice lengths are the unstrained crystal's, and the bare levels the strained film's.", "hse06_gap_eV": 1.32, "r2scan_rvv10_gap_without_spin_orbit_coupling_eV": 0.72, "spin_orbit_coupling_included": true, "bare_ionisation_energy_eV": 5.43, "bare_electron_affinity_eV": 4.11}, "fit": "2 cells of Ag₂BaSnS₄(010) on 3 of LaBr₃(10-10), with [001] along [1-210], in 108.0 Å² and 184 atoms; the film is strained by −1.1% and −1.4% in the plane and +1.7% along its normal", "values": {"valence_offset_eV": 2.31, "conduction_offset_eV": -0.78, "work_of_separation_J_per_m2": 0.29, "shortest_distance_across_A": 3.0, "interface_dipole_eV": 0.06, "alignment": "straddling (type I), with the lower conduction edge in Ag₂BaSnS₄ and the higher valence edge in Ag₂BaSnS₄"}, "standard_errors": {}, "definitions": {"valence_offset_eV": "The film's valence edge less the substrate's.", "conduction_offset_eV": "The film's conduction edge less the substrate's.", "work_of_separation_J_per_m2": "The energy to part the interface into two relaxed slabs, with the film still strained.", "shortest_distance_across_A": "The shortest distance between an atom of the substrate and one of the film.", "interface_dipole_eV": "How far joining raises the film's levels against the substrate's, from where a common vacuum level puts them."}, "search": ["the learned potential PET-MAD, with D3's dispersion, relaxed 32 placings, and has a work of separation of 0.33 J/m² for this one", "LaBr₃ ends, before relaxing and in one cell of its face, in Br, LaBr at 1.6 Å, Br at 2.1 Å", "Ag₂BaSnS₄ ends, before relaxing and in one cell of its face, in S₂, Ag₂BaSn at 1.4 Å, S₂ at 2.8 Å", "Ag₂BaSnS₄ is chiral, and the search may have laid it in either hand"], "other_endings": [], "bonding": "shortest distance across 3.00 Å (S–La, the film's atom first); contacts within 1.17 times their covalent radii and 0.7 Å of both atoms' shortest: S–La 0.9 per nm² at 3.00 Å, Ba–Br 1.9 per nm² at 3.35–3.36 Å", "structure": {"cell_A": [[0.0, 7.973, 0.0], [-13.545, 0.0, 0.0], [0.0, 0.0, 60.48]], "symbols": "Br Br La Br Br La Br Br Br Br La Br Br La Br Br Br Br La Br Br La Br Br Br Br La Br Br La Br Br Br Br La Br Br La Br Br Br Br La Br Br La Br Br Br Br La Br Br La Br Br Br Br La Br Br La Br Br Br Br La Br Br La Br Br S S Ag Ag Ba Sn S S S S Ag Ag Ba Sn S S S S Ag Ag Ba Sn S S S S Ag Ag Ba Sn S S S S Ag Ag Ba Sn S S S S Ag Ag Ba Sn S S S S Ag Ag Ba Sn S S S S Ag Ag Ba Sn S S S S Ag Ag Ba Sn S S S S Ag Ag Ba Sn S S S S Ag Ag Ba Sn S S S S Ag Ag Ba Sn S S S S Ag Ag Ba Sn S S S S Ag Ag Ba Sn S S", "substrate_atoms": 72, "positions_from_the_learned_potential_A": [[-7.9, 4.94, 7.4], [-7.9, 1.82, 8.86], [-5.64, 4.0, 9.18], [-5.64, 7.08, 9.47], [-7.9, 4.82, 11.13], [-7.9, 7.95, 11.41], [-5.65, 2.07, 11.65], [-5.64, 6.71, 13.12], [-7.9, 1.26, 14.31], [-7.9, 5.86, 15.78], [-5.64, 0.0, 16.02], [-5.64, 3.14, 16.37], [-7.9, 0.85, 17.96], [-7.9, 3.99, 18.32], [-5.64, 6.09, 18.56], [-5.64, 2.73, 20.03], [-7.9, 5.25, 21.22], [-7.89, 1.92, 22.79], [-5.66, 3.99, 22.92], [-5.74, 7.11, 23.4], [-7.91, 4.93, 25.06], [-7.97, 0.11, 25.36], [-5.58, 2.05, 25.53], [-4.81, 7.0, 27.46], [-3.39, 4.94, 7.4], [-3.38, 1.82, 8.86], [-1.12, 4.0, 9.18], [-1.12, 7.08, 9.47], [-3.39, 4.82, 11.13], [-3.39, 7.95, 11.41], [-1.13, 2.07, 11.65], [-1.13, 6.71, 13.12], [-3.39, 1.26, 14.31], [-3.39, 5.86, 15.78], [-1.13, 0.0, 16.02], [-1.13, 3.14, 16.37], [-3.39, 0.85, 17.96], [-3.39, 3.99, 18.32], [-1.13, 6.09, 18.56], [-1.13, 2.73, 20.03], [-3.39, 5.25, 21.22], [-3.43, 1.87, 22.63], [-1.14, 3.97, 22.86], [-1.13, 7.12, 23.08], [-3.43, 4.81, 24.77], [-3.33, 7.92, 25.04], [-1.14, 2.08, 25.37], [-1.08, 6.5, 26.6], [-12.42, 4.94, 7.4], [-12.42, 1.82, 8.86], [-10.16, 4.0, 9.18], [-10.15, 7.08, 9.47], [-12.42, 4.82, 11.13], [-12.42, 7.95, 11.41], [-10.16, 2.07, 11.65], [-10.16, 6.71, 13.12], [-12.42, 1.26, 14.31], [-12.42, 5.86, 15.78], [-10.16, 0.0, 16.02], [-10.16, 3.14, 16.37], [-12.42, 0.85, 17.96], [-12.42, 3.99, 18.32], [-10.16, 6.09, 18.56], [-10.16, 2.73, 20.03], [-12.42, 5.25, 21.22], [-12.4, 1.88, 22.6], [-10.14, 4.01, 22.89], [-10.08, 7.13, 23.29], [-12.36, 4.82, 24.78], [-12.47, 7.94, 25.0], [-10.24, 2.11, 25.41], [-10.47, 7.11, 27.08], [-3.41, 0.9, 53.08], [-0.79, 3.98, 53.08], [-12.39, 3.89, 51.65], [-12.13, 0.98, 51.64], [-2.11, 6.42, 51.51], [-2.1, 2.44, 51.81], [-0.65, 1.1, 50.37], [-3.56, 3.78, 50.37], [-0.11, 5.05, 49.36], [-4.09, 7.81, 49.35], [-2.07, 7.93, 47.99], [-2.13, 4.91, 47.99], [-12.26, 2.44, 48.01], [-12.26, 6.42, 47.98], [-4.11, 5.05, 46.57], [-0.09, 7.79, 46.57], [-3.48, 1.07, 45.75], [-0.72, 3.81, 45.74], [-12.26, 3.94, 44.34], [-12.26, 0.93, 44.34], [-2.1, 6.42, 44.34], [-2.1, 2.44, 44.34], [-0.72, 1.07, 42.94], [-3.48, 3.8, 42.93], [-0.1, 5.06, 42.11], [-4.11, 7.8, 42.11], [-2.1, 7.93, 40.71], [-2.1, 4.92, 40.71], [-12.26, 2.44, 40.7], [-12.26, 6.42, 40.71], [-4.11, 5.05, 39.3], [-0.09, 7.79, 39.3], [-3.48, 1.07, 38.48], [-0.72, 3.81, 38.47], [-12.26, 3.94, 37.07], [-12.26, 0.93, 37.07], [-2.1, 6.42, 37.07], [-2.1, 2.44, 37.07], [-0.72, 1.07, 35.67], [-3.48, 3.8, 35.66], [-0.1, 5.06, 34.84], [-4.11, 7.8, 34.84], [-2.15, 7.94, 33.37], [-2.08, 4.94, 33.39], [-12.28, 2.45, 33.41], [-12.26, 6.43, 33.44], [-4.11, 5.05, 32.03], [-0.11, 7.79, 32.06], [-3.55, 1.09, 31.14], [-0.66, 3.95, 31.16], [-12.2, 3.91, 29.8], [-12.23, 0.97, 29.91], [-2.21, 6.46, 29.7], [-2.06, 2.5, 29.8], [-0.65, 1.05, 28.58], [-3.4, 3.8, 28.34], [-10.19, 0.9, 53.08], [-7.56, 3.98, 53.08], [-5.61, 3.89, 51.65], [-5.35, 0.98, 51.64], [-8.88, 6.42, 51.51], [-8.87, 2.44, 51.81], [-7.42, 1.1, 50.37], [-10.33, 3.78, 50.37], [-6.89, 5.05, 49.36], [-10.86, 7.81, 49.35], [-8.84, 7.93, 47.99], [-8.9, 4.91, 47.99], [-5.49, 2.44, 48.01], [-5.49, 6.42, 47.98], [-10.88, 5.05, 46.57], [-6.87, 7.79, 46.57], [-10.25, 1.07, 45.75], [-7.49, 3.81, 45.74], [-5.48, 3.94, 44.34], [-5.49, 0.93, 44.34], [-8.88, 6.42, 44.34], [-8.87, 2.44, 44.34], [-7.5, 1.07, 42.94], [-10.25, 3.8, 42.93], [-6.87, 5.06, 42.11], [-10.88, 7.8, 42.11], [-8.87, 7.93, 40.71], [-8.88, 4.92, 40.71], [-5.49, 2.44, 40.7], [-5.49, 6.42, 40.71], [-10.88, 5.05, 39.3], [-6.87, 7.79, 39.3], [-10.25, 1.07, 38.48], [-7.49, 3.81, 38.47], [-5.48, 3.94, 37.07], [-5.49, 0.93, 37.07], [-8.88, 6.42, 37.07], [-8.87, 2.44, 37.07], [-7.5, 1.07, 35.67], [-10.25, 3.8, 35.66], [-6.87, 5.06, 34.84], [-10.88, 7.8, 34.84], [-8.87, 7.92, 33.44], [-8.84, 4.91, 33.43], [-5.49, 2.44, 33.37], [-5.48, 6.43, 33.42], [-10.85, 5.04, 32.08], [-6.86, 7.81, 32.03], [-10.19, 1.06, 31.18], [-7.4, 3.74, 31.0], [-5.37, 3.84, 29.69], [-5.47, 0.97, 29.59], [-8.88, 6.38, 29.88], [-8.92, 2.42, 29.62], [-7.59, 0.9, 28.3], [-10.25, 3.94, 28.4]], "relaxed_positions_A": [[-7.9, 4.94, 7.4], [-7.9, 1.82, 8.86], [-5.64, 4.0, 9.18], [-5.64, 7.08, 9.47], [-7.9, 4.82, 11.13], [-7.9, 7.95, 11.41], [-5.65, 2.07, 11.65], [-5.64, 6.71, 13.12], [-7.9, 1.26, 14.31], [-7.9, 5.86, 15.78], [-5.64, 0.0, 16.02], [-5.64, 3.14, 16.37], [-7.9, 0.85, 17.96], [-7.9, 3.99, 18.32], [-5.64, 6.09, 18.56], [-5.64, 2.73, 20.03], [-7.9, 5.25, 21.22], [-7.89, 1.91, 22.79], [-5.67, 3.98, 22.95], [-5.75, 7.12, 23.32], [-7.9, 4.9, 25.06], [-7.89, 0.07, 25.47], [-5.54, 2.09, 25.52], [-5.2, 6.88, 27.13], [-3.39, 4.94, 7.4], [-3.38, 1.82, 8.86], [-1.12, 4.0, 9.18], [-1.12, 7.08, 9.47], [-3.39, 4.82, 11.13], [-3.39, 7.95, 11.41], [-1.13, 2.07, 11.65], [-1.13, 6.71, 13.12], [-3.39, 1.26, 14.31], [-3.39, 5.86, 15.78], [-1.13, 0.0, 16.02], [-1.13, 3.14, 16.37], [-3.39, 0.85, 17.96], [-3.39, 3.99, 18.32], [-1.13, 6.09, 18.56], [-1.13, 2.73, 20.03], [-3.39, 5.25, 21.22], [-3.43, 1.85, 22.58], [-1.13, 3.96, 22.88], [-1.12, 7.12, 23.07], [-3.41, 4.79, 24.76], [-3.37, 7.9, 25.01], [-1.17, 2.07, 25.37], [-1.15, 6.53, 26.62], [-12.42, 4.94, 7.4], [-12.42, 1.82, 8.86], [-10.16, 4.0, 9.18], [-10.15, 7.08, 9.47], [-12.42, 4.82, 11.13], [-12.42, 7.95, 11.41], [-10.16, 2.07, 11.65], [-10.16, 6.71, 13.12], [-12.42, 1.26, 14.31], [-12.42, 5.86, 15.78], [-10.16, 0.0, 16.02], [-10.16, 3.14, 16.37], [-12.42, 0.85, 17.96], [-12.42, 3.99, 18.32], [-10.16, 6.09, 18.56], [-10.16, 2.73, 20.03], [-12.42, 5.25, 21.22], [-12.39, 1.87, 22.61], [-10.13, 4.01, 22.95], [-10.08, 7.12, 23.33], [-12.38, 4.81, 24.82], [-12.47, 7.94, 25.05], [-10.21, 2.1, 25.44], [-10.49, 7.1, 27.11], [-3.41, 0.91, 53.12], [-0.78, 3.99, 53.12], [-12.38, 3.9, 51.69], [-12.12, 0.99, 51.68], [-2.1, 6.44, 51.55], [-2.09, 2.45, 51.84], [-0.64, 1.11, 50.41], [-3.55, 3.79, 50.41], [-0.11, 5.06, 49.4], [-4.08, 7.82, 49.39], [-2.06, 7.94, 48.03], [-2.12, 4.92, 48.03], [-12.26, 2.45, 48.05], [-12.25, 6.43, 48.01], [-4.1, 5.06, 46.61], [-0.09, 7.8, 46.6], [-3.47, 1.08, 45.79], [-0.71, 3.82, 45.78], [-12.25, 3.95, 44.38], [-12.25, 0.94, 44.38], [-2.1, 6.44, 44.38], [-2.09, 2.45, 44.38], [-0.72, 1.08, 42.97], [-3.47, 3.82, 42.97], [-0.09, 5.07, 42.15], [-4.1, 7.81, 42.15], [-2.09, 7.94, 40.74], [-2.1, 4.93, 40.74], [-12.26, 2.45, 40.74], [-12.25, 6.43, 40.75], [-4.1, 5.06, 39.34], [-0.09, 7.8, 39.34], [-3.47, 1.08, 38.52], [-0.71, 3.82, 38.51], [-12.25, 3.95, 37.11], [-12.25, 0.94, 37.11], [-2.1, 6.44, 37.11], [-2.09, 2.45, 37.11], [-0.72, 1.08, 35.7], [-3.47, 3.82, 35.7], [-0.09, 5.07, 34.88], [-4.1, 7.81, 34.88], [-2.13, 7.95, 33.44], [-2.08, 4.95, 33.46], [-12.27, 2.46, 33.49], [-12.26, 6.44, 33.49], [-4.1, 5.06, 32.07], [-0.11, 7.8, 32.1], [-3.55, 1.13, 31.1], [-0.65, 3.96, 31.18], [-12.18, 3.93, 29.83], [-12.24, 1.01, 29.99], [-2.14, 6.49, 29.84], [-2.06, 2.55, 29.79], [-0.63, 1.07, 28.6], [-3.36, 3.91, 28.35], [-10.18, 0.91, 53.12], [-7.55, 3.99, 53.12], [-5.61, 3.9, 51.69], [-5.35, 0.99, 51.68], [-8.87, 6.44, 51.55], [-8.87, 2.45, 51.84], [-7.41, 1.11, 50.41], [-10.32, 3.79, 50.41], [-6.88, 5.06, 49.4], [-10.85, 7.82, 49.39], [-8.83, 7.94, 48.03], [-8.89, 4.92, 48.03], [-5.48, 2.45, 48.05], [-5.48, 6.43, 48.01], [-10.87, 5.06, 46.61], [-6.86, 7.8, 46.6], [-10.25, 1.08, 45.79], [-7.49, 3.82, 45.78], [-5.48, 3.95, 44.38], [-5.48, 0.94, 44.38], [-8.87, 6.44, 44.38], [-8.86, 2.45, 44.38], [-7.49, 1.08, 42.97], [-10.25, 3.82, 42.97], [-6.86, 5.07, 42.15], [-10.87, 7.81, 42.15], [-8.86, 7.94, 40.74], [-8.87, 4.93, 40.74], [-5.48, 2.45, 40.74], [-5.48, 6.43, 40.75], [-10.87, 5.06, 39.34], [-6.86, 7.8, 39.34], [-10.25, 1.08, 38.52], [-7.49, 3.82, 38.51], [-5.48, 3.95, 37.11], [-5.48, 0.94, 37.11], [-8.87, 6.44, 37.11], [-8.86, 2.45, 37.11], [-7.49, 1.08, 35.7], [-10.25, 3.82, 35.7], [-6.86, 5.07, 34.88], [-10.87, 7.81, 34.88], [-8.84, 7.95, 33.5], [-8.86, 4.95, 33.51], [-5.48, 2.45, 33.44], [-5.47, 6.43, 33.47], [-10.84, 5.05, 32.12], [-6.85, 7.81, 32.06], [-10.19, 1.09, 31.21], [-7.37, 3.76, 31.0], [-5.35, 3.88, 29.69], [-5.54, 0.99, 29.68], [-8.88, 6.4, 29.97], [-8.93, 2.46, 29.66], [-7.59, 0.93, 28.33], [-10.23, 3.97, 28.41]], "largest_force_eV_per_A": 0.05}, "run_times": ["structure search with the learned potential PET-MAD and D3 (184 atoms): 241 s on 16 vCPUs (AMD EPYC).", "r²SCAN+rVV10 potentials and edges of a bulk crystal in our DFT code, 2 runs (8 atoms): 7 to 8 s each on 16 vCPUs (AMD EPYC).", "HSE06 band edges of a bulk crystal in our DFT code, 2 runs (8 atoms): 9 to 10 s each on 16 vCPUs (AMD EPYC).", "r²SCAN+rVV10 relaxation of a slab in our DFT code, 3 runs (72 to 184 atoms): 50 to 836 s each on 16 vCPUs (AMD EPYC, Intel Xeon).", "r²SCAN+rVV10 single point of a slab in our DFT code, 3 runs (72 to 184 atoms): 43 to 348 s each on 16 vCPUs (AMD EPYC, Intel Xeon)."]}